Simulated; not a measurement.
{"formula": "NH4OsCl6", "space_group": "P-1", "property": "magnetic ground state among collinear orders", "method": {"name": "r²SCAN+rVV10", "program": "dft", "known_error": "On insulators without a U in our tests, it told rightly whether a magnet has a net moment or is an antiferromagnet in 124 of 135, missed measured ordered moments by 0.4 μB on average, and gave an order to 9 of 22 that really have none. Its competing phases and elements may have used any of our builds. Put on one zero, their energies agreed within 0.13 meV per atom in nine of ten, but about one magnetic run in fifty ended in another state."}, "notes": ["The moments are spins alone, and a site's is that within a sphere whose radius is about 0.4 of its atom's shortest bond. That holds only a third to three quarters of a 4d or 5d ion's spin.", "A label such as Os2 counts that element's sites, in the structure's order.", "The values with spin–orbit coupling rest on a further run, with no atom moved and the spins started along c. All the others leave it out.", "Without a U, the gap in r²SCAN+rVV10 of a compound with moments on an open d shell can be several times too narrow.", "With spin–orbit coupling a gap in r²SCAN+rVV10 is usually too narrow, so it needn't be nearer the real one than the gap without.", "The magnetic orders were compared without spin–orbit coupling, which is strong on Os, and can change which is lowest."], "caution": "Some of these results are doubtful; see the notes after them.", "structure": {"cell": {"a": 6.059, "b": 6.523, "c": 11.725, "alpha": 79.16, "beta": 88.99, "gamma": 63.13}, "sites": [["N", "2i", 0.0936, 0.5036, 0.7439], ["H", "2i", 0.0389, 0.582, 0.6577], ["H", "2i", 0.0432, 0.5306, 0.2176], ["H", "2i", 0.125, 0.6148, 0.7852], ["H", "2i", 0.2535, 0.3495, 0.7488], ["Os", "1a", 0, 0, 0], ["Os", "1f", 0.5, 0, 0.5], ["Cl", "2i", 0.089, 0.2008, 0.5364], ["Cl", "2i", 0.2055, 0.9109, 0.8344], ["Cl", "2i", 0.2132, 0.2026, 0.029], ["Cl", "2i", 0.309, 0.659, 0.1106], ["Cl", "2i", 0.3768, 0.931, 0.3318], ["Cl", "2i", 0.482, 0.3448, 0.396]], "relaxed_in": "r²SCAN+rVV10", "starting_structure": "a guess, made by putting other elements into another crystal's structure, and relaxing or resizing it with learned potentials"}, "values": {"magnetic_order": "antiferromagnetic", "kind_of_order_is_decided_in_this_method": true, "net_moment_μB_per_formula_unit": 0.0, "site_moments_μB": {"Os2": [1.6, -1.6], "Os1": [1.6, -1.6], "Cl6": [0.11, -0.11], "Cl4": [0.08, -0.08], "Cl3": [0.12, -0.12], "Cl1": [0.09, -0.09], "Cl5": [0.09, -0.09], "Cl2": [0.09, -0.09]}, "with_spin_orbit": {"sizes_of_spin_moments_μB": {"Os": 1.54}}, "without_it_on_the_same_k_points": {"sizes_of_spin_moments_μB": {"Os": 1.6}}, "list_of_orders_from_another_structure_or_filling": [{"order": "spins opposed in all of the Os–Os pairs at 6.07 Å, half at 6.59 Å and half at 7.49 Å", "energy_meV_per_magnetic_atom": -22}, {"order": "the ground state's order (spins opposed in all of the Os–Os pairs at 6.07 Å, half at 6.59 Å and all at 7.49 Å)", "energy_meV_per_magnetic_atom": -22}, {"order": "spins opposed in all of the Os–Os pairs at 6.07 Å, half at 6.59 Å and none at 7.49 Å", "energy_meV_per_magnetic_atom": -21}, {"order": "spins opposed in none of the Os–Os pairs at 6.07 Å, all at 6.59 Å and none at 7.49 Å", "energy_meV_per_magnetic_atom": -19.0}, {"order": "parallel spins", "energy_meV_per_magnetic_atom": 0}]}, "ground_state": {"method": "r²SCAN+rVV10", "program": "dft", "energy_above_hull_meV_per_atom": 0}, "notes_on_the_results": {"notes": ["By their coarse meshes of k-points, the list's energies can be several meV off.", "The runs in the list of orders had another structure, spin state or filling of the orbitals than the ground state, so their energies don't measure the coupling of its spins.", "The crystal's relaxation began in space group C2/c with 24 atoms in the primitive cell, and didn't keep that symmetry.", "Spins are opposed in all of the Os1–Os1 pairs at 6.06 Å and in all of the Os2–Os2 pairs at 6.06 Å. The spins form alternating (101) layers, 4.7 Å apart. With its spins parallel, the net moment is 3.00 μB per formula unit, which counts the spin outside the spheres too.", "This is the lowest state found from 11 collinear starts. The list's distances and energies, per Os, are from rougher runs with fewer k-points, on the structure to which parallel spins first relaxed. With the two compared states relaxed and with the full k-points, this state lies 21 meV per Os below parallel spins. The order that is lowest in the list ends 26 meV per Os above this one. The list leaves out further states, from −18.1 up.", "Parallel spins gain 28 meV per Os by a distortion that changes the crystal's symmetry, to which an opposed order led, and the comparison allows for that.", "The ground state's band edges weren't searched for again with spin–orbit coupling, so its gap with that may be too wide."]}}